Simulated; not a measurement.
{"material": "I4/mmm Sr₂ZnN₂(001) on F-43m CdSe(100)", "family": "junctions of semiconductors and insulators", "design": {"substrate": "CdSe F-43m", "film": "Sr2ZnN2", "fit": 1}, "method": "One abrupt interface between two stoichiometric slabs in vacuum, at 0 K, with the film strained to the substrate. Indices are on the axes of each space group's standard setting. Each crystal was relaxed beforehand in r²SCAN+rVV10 in VASP. The learned potential PET-MAD ranked its faces and endings, and with D3 chose the arrangement, and but for magnetic metals and some other magnets set the film's thinning and inner displacements and each slab's far face, which DFT holds as they are. r²SCAN+rVV10 in our DFT code (PAW, 480 eV, dipole correction) relaxed up to 6 Å on each side of the interface, and the same atoms of each slab alone, for up to three pairs of endings. The values are those of the pair with the highest work of separation less the cost of its two cuts, which is the potential's less what the bare slabs gain in DFT. Band edges are those of the unstrained bulk crystals in HSE06, plus any spin–orbit shift from r²SCAN in VASP, lined up by the atoms' potentials in each slab's middle, and followed to the interface along any field there.", "check_against_measurements": {"summary": "The valence offsets were compared with published measurements on 103 pairs, whatever face was measured, and the conduction offsets on 40, many of them derived from measured gaps. They were 0.91 and 0.93 eV off (root mean square). Half of the valence offsets were within 0.38 eV, but 19 missed by over 1 eV, and the worst by 3.9 eV. Sorted afterwards, those with a face that is said to be made neutral by a partly filled plane, or with a warning of a field, did no better than predicting no change, and those with a gap of over 6 eV were about 1.2 eV off. The work and the dipole are unchecked. About a fifth of the library was added after this comparison: most of its magnets, ordered alloys and semimetals, every crystal of over 24 atoms, and those with Pr, Nd or a noble gas.", "properties": {"valence offset": {"bar": "missed, with a mean error in a change of 0.92 eV, against a bar of 0.35 and 1.76 for predicting no change", "least_change_taken_as_resolved": "0.95 eV"}, "conduction offset": {"bar": "missed, with a mean error in a change of 0.70 eV, against a bar of 0.35 and 1.42 for predicting no change", "least_change_taken_as_resolved": "0.95 eV"}}}, "known_limit": "Our DFT code often warns that a k-mesh, which is shifted off Γ, lacks the crystal's symmetry. For 107 bulk crystals with that warning, the HSE06 gaps were within 0.1 eV of VASP's. Its effect on the slabs is untested.", "warnings": ["Nothing tests how far the two crystals would react in time, or whether this interface could be grown. Other faces, endings or oxygen contents can give very different values."], "caution": "Some of these results are doubtful; see the notes after them.", "substrate": {"formula": "CdSe", "space_group": "F-43m", "lattice_lengths_A": [6.111, 6.111, 6.111], "face": "(100)", "cells_in_the_ending": 2, "outer_planes_before_relaxing": "Cd, Se₂ at 1.5 Å", "on_the_relaxed_bare_face": "each element's outermost atom lies at a depth of 0.0 Å for Cd and 0.1 Å for Se", "hse06_gap_eV": 1.39, "r2scan_rvv10_gap_without_spin_orbit_coupling_eV": 1.01, "spin_orbit_coupling_included": true, "bare_ionisation_energy_eV": 5.83, "bare_electron_affinity_eV": 4.44}, "film": {"formula": "Sr2ZnN2", "space_group": "I4/mmm", "lattice_lengths_A": [3.841, 3.841, 12.784], "face": "(001)", "cells_in_the_ending": 1, "outer_planes_before_relaxing": "SrN, Zn at 2.0 Å", "on_the_relaxed_bare_face": "each element's outermost atom lies at a depth of 0.0 Å for Sr, 0.2 Å for N and 2.0 Å for Zn", "note": "The lattice lengths are the unstrained crystal's, and the bare levels the strained film's.", "hse06_gap_eV": 1.62, "r2scan_rvv10_gap_without_spin_orbit_coupling_eV": 1.08, "spin_orbit_coupling_included": true, "bare_ionisation_energy_eV": 2.28, "bare_electron_affinity_eV": 0.66}, "fit": "5 cells of Sr₂ZnN₂(001) on 4 of CdSe(100), with [120] along [01-1], in 74.7 Å² and 164 atoms; the film is strained by +0.6% and +0.6% in the plane and −0.1% along its normal", "values": {"valence_offset_eV": 1.09, "conduction_offset_eV": 1.32, "work_of_separation_J_per_m2": 0.93, "shortest_distance_across_A": 2.16, "interface_dipole_eV": -2.46, "alignment": "staggered (type II), with the lower conduction edge in CdSe and the higher valence edge in Sr₂ZnN₂"}, "standard_errors": {"valence_offset_eV": 0.2, "conduction_offset_eV": 0.2, "interface_dipole_eV": 0.2}, "definitions": {"valence_offset_eV": "The film's valence edge less the substrate's.", "conduction_offset_eV": "The film's conduction edge less the substrate's.", "work_of_separation_J_per_m2": "The energy to part the interface into two relaxed slabs, with the film still strained.", "shortest_distance_across_A": "The shortest distance between an atom of the substrate and one of the film.", "interface_dipole_eV": "How far joining raises the film's levels against the substrate's, from where a common vacuum level puts them.", "standard_errors": "Rough allowances for tied endings, a field in a slab, charge in r²SCAN's bands or a semimetal's gap on the k-mesh. They aren't statistical, and leave out the method's own error."}, "search": ["the learned potential PET-MAD, with D3's dispersion, relaxed 32 placings of 2 pairs of endings, and has a work of separation of 0.94 J/m² for this one", "CdSe(100) is made neutral by a partly filled outer plane, and ends, before relaxing and in 2 cells of its face, in Cd, Se₂ at 1.5 Å", "Sr₂ZnN₂ ends, before relaxing and in one cell of its face, in SrN, Zn at 2.0 Å"], "other_endings": ["in the same DFT with CdSe ending in Se, Cd₂ at 1.5 Å, which ranks 0.70 J/m² behind: valence offset +1.49 eV, conduction offset +1.72 eV, dipole −3.32 eV and work of separation 0.52 J/m², with a bare ionisation energy of 7.09 eV for CdSe and Sr–Se nearest across (its joined cell's furthest atom, of Cd, moved 0.60 Å; less sure, for a field in a slab, charge in r²SCAN's own bands and states deep in a bare slab's gap)"], "bonding": "shortest distance across 2.16 Å (N–Cd, the film's atom first); contacts within 1.17 times their covalent radii and 0.7 Å of both atoms' shortest: N–Cd 2.7 per nm² at 2.16 Å, Sr–Se 8.0 per nm² at 3.10–3.44 Å", "structure": {"cell_A": [[0.0, 8.642, 0.0], [-8.642, 0.0, 0.0], [0.0, 0.0, 61.44]], "symbols": "Cd Se Se Cd Cd Se Se Cd Cd Se Se Cd Cd Se Se Cd Cd Se Se Cd Cd Se Se Cd Cd Se Se Cd Cd Se Se Cd Cd Se Se Cd Cd Se Se Cd Cd Se Se Cd Cd Se Se Cd Cd Se Se Cd Cd Se Se Cd Cd Se Se Cd Cd Se Se Cd Sr N Zn N Sr Sr N Zn N Sr Sr N Zn N Sr Sr N Zn N Sr Sr N Zn N Sr Sr N Zn N Sr Sr N Zn N Sr Sr N Zn N Sr Sr N Zn N Sr Sr N Zn N Sr Sr N Zn N Sr Sr N Zn N Sr Sr N Zn N Sr Sr N Zn N Sr Sr N Zn N Sr Sr N Zn N Sr Sr N Zn N Sr Sr N Zn N Sr Sr N Zn N Sr Sr N Zn N Sr", "substrate_atoms": 64, "positions_from_the_learned_potential_A": [[-0.01, 8.64, 6.82], [-6.77, 4.32, 6.94], [-1.88, 4.32, 6.94], [-2.16, 6.48, 8.5], [-2.17, 2.16, 8.5], [-0.0, 2.15, 10.05], [-0.01, 6.5, 10.05], [-4.32, 4.32, 11.57], [-8.64, 4.32, 11.57], [-6.48, 4.32, 13.09], [-2.16, 4.32, 13.09], [-6.48, 2.16, 14.62], [-2.16, 2.16, 14.62], [-0.0, 2.16, 16.15], [0.0, 6.48, 16.15], [-0.0, 0.0, 17.68], [0.0, 4.32, 17.68], [-6.48, 4.32, 19.2], [-2.16, 4.32, 19.2], [-2.16, 6.48, 20.73], [-2.16, 2.16, 20.73], [0.0, 2.16, 22.26], [0.0, 6.48, 22.26], [-0.0, 0.0, 23.79], [0.0, 4.32, 23.79], [-6.49, 4.39, 25.27], [-2.16, 4.34, 25.38], [-6.49, 2.15, 26.56], [-6.46, 6.47, 26.89], [-8.52, 1.63, 28.27], [-8.54, 6.2, 28.53], [-7.56, 3.83, 29.26], [-4.33, 4.31, 6.82], [-2.45, 8.64, 6.94], [-6.21, 8.64, 6.94], [-6.49, 2.16, 8.5], [-6.49, 6.48, 8.5], [-4.33, 6.47, 10.05], [-4.33, 2.17, 10.05], [-8.64, 8.64, 11.57], [-4.32, 8.64, 11.57], [-2.16, 0.0, 13.09], [-6.48, 8.64, 13.09], [-2.16, 6.48, 14.62], [-6.48, 6.48, 14.62], [-4.32, 6.48, 16.15], [-4.32, 2.16, 16.15], [-4.32, 4.32, 17.68], [-4.32, 0.0, 17.68], [-2.16, 0.0, 19.2], [-6.48, 0.0, 19.2], [-6.48, 2.16, 20.73], [-6.48, 6.48, 20.73], [-4.32, 6.48, 22.26], [-4.32, 2.16, 22.26], [-4.32, 4.32, 23.79], [-4.32, 0.0, 23.79], [-2.16, 8.63, 25.38], [-6.47, 8.55, 25.27], [-2.14, 6.48, 26.96], [-2.16, 2.17, 26.9], [-4.39, 6.77, 28.53], [-4.46, 2.71, 28.26], [-5.34, 0.49, 29.27], [-2.08, 2.17, 54.62], [-4.68, 3.04, 54.34], [-4.68, 3.04, 52.52], [-4.68, 3.04, 50.69], [-2.09, 2.18, 50.51], [-4.68, 3.04, 48.18], [-2.09, 2.18, 47.98], [-2.09, 2.18, 46.16], [-2.09, 2.18, 44.33], [-4.68, 3.04, 44.13], [-2.09, 2.18, 41.79], [-4.68, 3.04, 41.6], [-4.68, 3.04, 39.77], [-4.68, 3.04, 37.94], [-2.09, 2.18, 37.75], [-4.68, 3.04, 35.4], [-2.09, 2.18, 35.29], [-7.3, 3.9, 33.26], [-7.28, 3.91, 31.43], [-4.56, 3.12, 31.3], [-7.27, 3.9, 54.62], [-1.22, 4.77, 54.34], [-1.22, 4.77, 52.52], [-1.23, 4.77, 50.69], [-7.28, 3.9, 50.51], [-1.22, 4.77, 48.18], [-7.27, 3.9, 47.98], [-7.28, 3.9, 46.16], [-7.28, 3.9, 44.33], [-1.23, 4.77, 44.13], [-7.27, 3.9, 41.79], [-1.22, 4.77, 41.6], [-1.23, 4.77, 39.77], [-1.23, 4.77, 37.94], [-7.27, 3.9, 37.75], [-1.23, 4.76, 35.41], [-7.28, 3.9, 35.08], [-3.81, 5.64, 33.52], [-3.82, 5.62, 31.73], [-1.37, 4.87, 31.21], [-0.35, 7.36, 54.62], [-2.95, 8.22, 54.34], [-2.95, 8.22, 52.52], [-2.96, 8.22, 50.69], [-0.36, 7.36, 50.51], [-2.95, 8.23, 48.18], [-0.36, 7.36, 47.98], [-0.36, 7.36, 46.16], [-0.36, 7.36, 44.33], [-2.95, 8.23, 44.13], [-0.36, 7.36, 41.79], [-2.95, 8.23, 41.6], [-2.95, 8.23, 39.77], [-2.95, 8.22, 37.94], [-0.36, 7.36, 37.75], [-2.95, 8.23, 35.42], [-0.35, 7.36, 35.33], [-5.56, 0.44, 33.26], [-5.65, 0.4, 31.43], [-2.87, 8.11, 31.21], [-5.54, 0.45, 54.62], [-8.13, 1.31, 54.34], [-8.14, 1.31, 52.52], [-8.14, 1.31, 50.69], [-5.55, 0.45, 50.51], [-8.14, 1.31, 48.18], [-5.55, 0.45, 47.98], [-5.55, 0.45, 46.16], [-5.55, 0.45, 44.33], [-8.14, 1.31, 44.13], [-5.55, 0.45, 41.79], [-8.14, 1.31, 41.6], [-8.14, 1.31, 39.77], [-8.14, 1.31, 37.94], [-5.55, 0.45, 37.75], [-8.14, 1.31, 35.39], [-5.55, 0.45, 35.09], [-2.11, 2.16, 33.48], [-2.15, 2.13, 31.68], [-8.33, 1.2, 31.3], [-3.81, 5.63, 54.62], [-6.4, 6.49, 54.34], [-6.41, 6.5, 52.52], [-6.41, 6.49, 50.69], [-3.82, 5.63, 50.51], [-6.41, 6.5, 48.18], [-3.82, 5.63, 47.98], [-3.82, 5.63, 46.16], [-3.82, 5.63, 44.33], [-6.41, 6.5, 44.13], [-3.82, 5.63, 41.79], [-6.41, 6.5, 41.6], [-6.41, 6.5, 39.77], [-6.41, 6.5, 37.94], [-3.82, 5.63, 37.75], [-6.41, 6.5, 35.39], [-3.83, 5.64, 35.33], [-0.4, 7.34, 33.52], [-0.45, 7.33, 31.74], [-6.44, 6.48, 31.14]], "relaxed_positions_A": [[-0.01, 8.64, 6.82], [-6.77, 4.32, 6.94], [-1.88, 4.32, 6.94], [-2.16, 6.48, 8.5], [-2.17, 2.16, 8.5], [-0.0, 2.15, 10.05], [-0.01, 6.5, 10.05], [-4.32, 4.32, 11.57], [-8.64, 4.32, 11.57], [-6.48, 4.32, 13.09], [-2.16, 4.32, 13.09], [-6.48, 2.16, 14.62], [-2.16, 2.16, 14.62], [0.0, 2.16, 16.15], [0.0, 6.48, 16.15], [0.0, 0.0, 17.68], [0.0, 4.32, 17.68], [-6.48, 4.32, 19.2], [-2.16, 4.32, 19.2], [-2.16, 6.48, 20.73], [-2.16, 2.16, 20.73], [0.0, 2.16, 22.26], [0.0, 6.48, 22.26], [0.0, 0.0, 23.79], [0.0, 4.32, 23.79], [-6.49, 4.4, 25.26], [-2.16, 4.35, 25.35], [-6.49, 2.16, 26.58], [-6.47, 6.48, 26.9], [-8.53, 1.65, 28.25], [-8.56, 6.22, 28.51], [-7.61, 3.85, 29.3], [-4.33, 4.31, 6.82], [-2.45, 8.64, 6.94], [-6.21, 8.64, 6.94], [-6.49, 2.16, 8.5], [-6.49, 6.48, 8.5], [-4.33, 6.47, 10.05], [-4.33, 2.17, 10.05], [-8.64, 8.64, 11.57], [-4.32, 8.64, 11.57], [-2.16, 0.0, 13.09], [-6.48, 8.64, 13.09], [-2.16, 6.48, 14.62], [-6.48, 6.48, 14.62], [-4.32, 6.48, 16.15], [-4.32, 2.16, 16.15], [-4.32, 4.32, 17.68], [-4.32, 0.0, 17.68], [-2.16, 0.0, 19.2], [-6.48, 0.0, 19.2], [-6.48, 2.16, 20.73], [-6.48, 6.48, 20.73], [-4.32, 6.48, 22.26], [-4.32, 2.16, 22.26], [-4.32, 4.32, 23.79], [-4.32, 0.0, 23.79], [-2.16, 8.62, 25.36], [-6.47, 8.56, 25.26], [-2.14, 6.48, 26.96], [-2.16, 2.17, 26.88], [-4.38, 6.74, 28.51], [-4.44, 2.68, 28.24], [-5.28, 0.47, 29.3], [-2.1, 2.17, 54.64], [-4.69, 3.03, 54.36], [-4.69, 3.03, 52.54], [-4.7, 3.03, 50.71], [-2.11, 2.17, 50.53], [-4.7, 3.03, 48.2], [-2.1, 2.17, 48.0], [-2.1, 2.17, 46.18], [-2.1, 2.17, 44.35], [-4.7, 3.03, 44.16], [-2.1, 2.17, 41.81], [-4.7, 3.03, 41.62], [-4.7, 3.03, 39.79], [-4.7, 3.03, 37.97], [-2.1, 2.17, 37.77], [-4.68, 3.04, 35.42], [-2.1, 2.17, 35.3], [-7.29, 3.88, 33.27], [-7.26, 3.91, 31.43], [-4.56, 3.13, 31.31], [-7.28, 3.9, 54.64], [-1.23, 4.76, 54.36], [-1.24, 4.76, 52.54], [-1.24, 4.76, 50.71], [-7.29, 3.9, 50.53], [-1.24, 4.76, 48.2], [-7.29, 3.9, 48.0], [-7.29, 3.9, 46.18], [-7.29, 3.9, 44.35], [-1.24, 4.76, 44.16], [-7.29, 3.9, 41.81], [-1.24, 4.76, 41.62], [-1.24, 4.76, 39.79], [-1.24, 4.76, 37.97], [-7.29, 3.9, 37.77], [-1.25, 4.76, 35.44], [-7.29, 3.9, 35.09], [-3.84, 5.64, 33.53], [-3.83, 5.64, 31.74], [-1.37, 4.86, 31.29], [-0.37, 7.35, 54.64], [-2.96, 8.22, 54.36], [-2.97, 8.22, 52.54], [-2.97, 8.22, 50.71], [-0.38, 7.35, 50.53], [-2.97, 8.22, 48.2], [-0.38, 7.35, 48.0], [-0.38, 7.35, 46.18], [-0.38, 7.35, 44.35], [-2.97, 8.22, 44.16], [-0.38, 7.36, 41.81], [-2.97, 8.22, 41.62], [-2.97, 8.22, 39.79], [-2.97, 8.22, 37.97], [-0.38, 7.35, 37.77], [-2.96, 8.22, 35.44], [-0.36, 7.36, 35.34], [-5.57, 0.45, 33.27], [-5.64, 0.41, 31.43], [-2.87, 8.11, 31.28], [-5.55, 0.44, 54.64], [-8.15, 1.3, 54.36], [-8.15, 1.3, 52.54], [-8.16, 1.3, 50.71], [-5.56, 0.44, 50.53], [-8.15, 1.31, 48.2], [-5.56, 0.44, 48.0], [-5.56, 0.44, 46.18], [-5.56, 0.44, 44.35], [-8.15, 1.31, 44.16], [-5.56, 0.44, 41.81], [-8.15, 1.3, 41.62], [-8.15, 1.31, 39.79], [-8.15, 1.3, 37.97], [-5.56, 0.44, 37.77], [-8.17, 1.3, 35.42], [-5.56, 0.44, 35.09], [-2.11, 2.16, 33.48], [-2.13, 2.15, 31.68], [-8.32, 1.2, 31.31], [-3.82, 5.63, 54.64], [-6.42, 6.49, 54.36], [-6.42, 6.49, 52.54], [-6.43, 6.49, 50.71], [-3.84, 5.63, 50.53], [-6.42, 6.49, 48.2], [-3.83, 5.63, 48.0], [-3.83, 5.63, 46.18], [-3.83, 5.63, 44.35], [-6.43, 6.49, 44.16], [-3.83, 5.63, 41.81], [-6.42, 6.49, 41.62], [-6.43, 6.49, 39.79], [-6.43, 6.49, 37.97], [-3.83, 5.63, 37.77], [-6.43, 6.49, 35.41], [-3.84, 5.63, 35.34], [-0.38, 7.34, 33.53], [-0.42, 7.32, 31.74], [-6.44, 6.48, 31.19]], "largest_force_eV_per_A": 0.039}, "notes_on_the_results": {"warnings": ["CdSe's bare levels, and so the dipole, are those of its partly filled plane, and may be far from a real surface's. So may the line-up, where the crystals hardly bond.", "Alone, the slab of Sr₂ZnN₂ has states deep in its gap, as a face that isn't fully reconstructed does. Its bare levels, the dipole and the work may therefore be far from a real surface's, and so may the line-up where the crystals hardly bond.", "In r²SCAN's narrower gaps the two crystals' bands overlap, so charge that passes between them may make the offsets too small.", "The joined cell has rearranged, moving an atom of Cd in CdSe by 1.3 Å, and another search could end elsewhere.", "Alone, the slab of CdSe has rearranged, moving an atom of Cd by 1.4 Å. Its bare levels are that slab's, and the work is measured against it."]}, "run_times": ["structure search with the learned potential PET-MAD and D3 (164 atoms): 292 s on 16 vCPUs (AMD EPYC).", "r²SCAN+rVV10 potentials and edges of a bulk crystal in our DFT code, 2 runs (2 to 5 atoms): 4 to 6 s each on 16 vCPUs (AMD EPYC, Intel Xeon).", "HSE06 band edges of a bulk crystal in our DFT code, 2 runs (2 to 5 atoms): 6 to 11 s each on 16 vCPUs (AMD EPYC, Intel Xeon).", "r²SCAN+rVV10 relaxation of a slab in our DFT code, 5 runs (64 to 164 atoms): 78 to 1,607 s each on 16 vCPUs (AMD EPYC, Intel Xeon).", "r²SCAN+rVV10 single point of a slab in our DFT code, 2 runs (164 atoms): 554 to 842 s each on 60 vCPUs (Intel Xeon).", "r²SCAN+rVV10 single point of a slab in our DFT code, 3 runs (64 to 100 atoms): 125 to 213 s each on 16 vCPUs (AMD EPYC, Intel Xeon)."]}